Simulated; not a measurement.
{"material": "C2/c Lu₂SiO₅(11-1) on Cmcm SnSe(111)", "family": "junctions of semiconductors and insulators", "design": {"substrate": "SnSe Cmcm", "film": "Lu2SiO5", "fit": 1}, "method": "One abrupt interface between two stoichiometric slabs in vacuum, at 0 K, with the film strained to the substrate. Indices are on the axes of each space group's standard setting. Each crystal was relaxed beforehand in r²SCAN+rVV10 in VASP. The learned potential PET-MAD ranked its faces and endings, and with D3 chose the arrangement, and but for magnetic metals and some other magnets set the film's thinning and inner displacements and each slab's far face, which DFT holds as they are. r²SCAN+rVV10 in our DFT code (PAW, 480 eV, dipole correction) relaxed up to 6 Å on each side of the interface, and the same atoms of each slab alone, for up to three pairs of endings. The values are those of the pair with the highest work of separation less the cost of its two cuts, which is the potential's less what the bare slabs gain in DFT. Band edges are those of the unstrained bulk crystals in HSE06, plus any spin–orbit shift from r²SCAN in VASP, lined up by the atoms' potentials in each slab's middle, and followed to the interface along any field there.", "check_against_measurements": {"summary": "The valence offsets were compared with published measurements on 103 pairs, whatever face was measured, and the conduction offsets on 40, many of them derived from measured gaps. They were 0.91 and 0.93 eV off (root mean square). Half of the valence offsets were within 0.38 eV, but 19 missed by over 1 eV, and the worst by 3.9 eV. Sorted afterwards, those with a face that is said to be made neutral by a partly filled plane, or with a warning of a field, did no better than predicting no change, and those with a gap of over 6 eV were about 1.2 eV off. The work and the dipole are unchecked. About a fifth of the library was added after this comparison: most of its magnets, ordered alloys and semimetals, every crystal of over 24 atoms, and those with Pr, Nd or a noble gas.", "properties": {"valence offset": {"bar": "missed, with a mean error in a change of 0.92 eV, against a bar of 0.35 and 1.76 for predicting no change", "least_change_taken_as_resolved": "0.95 eV"}, "conduction offset": {"bar": "missed, with a mean error in a change of 0.70 eV, against a bar of 0.35 and 1.42 for predicting no change", "least_change_taken_as_resolved": "0.95 eV"}}}, "known_limit": "Where our DFT code holds a lanthanide's 4f shell in the core, it uses pslibrary's PAW files with an added f projector. That projector was set by agreement with VASP, so a repeat in VASP isn't wholly independent. Our DFT code often warns that a k-mesh, which is shifted off Γ, lacks the crystal's symmetry. For 107 bulk crystals with that warning, the HSE06 gaps were within 0.1 eV of VASP's. Its effect on the slabs is untested.", "warnings": ["The 4f electrons of Lu are held in the core, as for a trivalent atom, by pslibrary's PAW files with an added f projector that was set by agreement with VASP.", "Only those faces of Lu₂SiO₅ that have small cells were tried, so it may have one of lower energy.", "Nothing tests how far the two crystals would react in time, or whether this interface could be grown. Other faces, endings or oxygen contents can give very different values."], "caution": "Some of these results are doubtful; see the notes after them.", "substrate": {"formula": "SnSe", "space_group": "Cmcm", "lattice_lengths_A": [4.255, 11.738, 4.228], "face": "(111)", "cells_in_the_ending": 1, "outer_planes_before_relaxing": "SnSe, SnSe at 0.7 Å, SnSe at 2.9 Å", "on_the_relaxed_bare_face": "each element's outermost atom lies at a depth of 0.0 Å for Se and 0.1 Å for Sn", "hse06_gap_eV": 0.49, "r2scan_rvv10_gap_without_spin_orbit_coupling_eV": 0.32, "spin_orbit_coupling_included": true, "bare_ionisation_energy_eV": 4.62, "bare_electron_affinity_eV": 4.13}, "film": {"formula": "Lu2SiO5", "space_group": "C2/c", "lattice_lengths_A": [14.141, 6.564, 10.09], "face": "(11-1)", "cells_in_the_ending": 1, "outer_planes_before_relaxing": "LuO₂, LuSiO₃ at 0.9 Å, Lu₂O at 1.6 Å, O₂ at 2.0 Å (the cut goes through a plane of LuO₃, and leaves it partly filled, with LuO₂)", "on_the_relaxed_bare_face": "each element's outermost atom lies at a depth of 0.0 Å for O, 0.3 Å for Lu and 1.0 Å for Si", "note": "The lattice lengths are the unstrained crystal's, and the bare levels the strained film's.", "hse06_gap_eV": 6.52, "r2scan_rvv10_gap_without_spin_orbit_coupling_eV": 5.37, "spin_orbit_coupling_included": true, "bare_ionisation_energy_eV": 7.11, "bare_electron_affinity_eV": 0.59}, "fit": "1 cell of Lu₂SiO₅(11-1) on 2 of SnSe(111), with [1-10] along [11-2], in 72.7 Å² and 192 atoms; the film is strained by +3.7% and −3.5% in the plane and +0.5% along its normal", "values": {"valence_offset_eV": -3.51, "conduction_offset_eV": 2.51, "work_of_separation_J_per_m2": 1.01, "shortest_distance_across_A": 2.2, "interface_dipole_eV": -1.03, "alignment": "straddling (type I), with the lower conduction edge in SnSe and the higher valence edge in SnSe"}, "standard_errors": {}, "definitions": {"valence_offset_eV": "The film's valence edge less the substrate's.", "conduction_offset_eV": "The film's conduction edge less the substrate's.", "work_of_separation_J_per_m2": "The energy to part the interface into two relaxed slabs, with the film still strained.", "shortest_distance_across_A": "The shortest distance between an atom of the substrate and one of the film.", "interface_dipole_eV": "How far joining raises the film's levels against the substrate's, from where a common vacuum level puts them."}, "search": ["the learned potential PET-MAD, with D3's dispersion, relaxed 32 placings, and has a work of separation of 0.98 J/m² for this one", "SnSe ends, before relaxing and in one cell of its face, in SnSe, SnSe at 0.7 Å, SnSe at 2.9 Å", "Lu₂SiO₅ ends, before relaxing and in one cell of its face, in LuO₂, LuSiO₃ at 0.9 Å, Lu₂O at 1.6 Å, O₂ at 2.0 Å (the cut goes through a plane of LuO₃, and leaves it partly filled, with LuO₂)"], "other_endings": [], "bonding": "shortest distance across 2.20 Å (O–Sn, the film's atom first); contacts within 1.17 times their covalent radii and 0.7 Å of both atoms' shortest: O–Sn 5.5 per nm² at 2.20–2.30 Å, Lu–Se 6.9 per nm² at 2.92–3.36 Å, Lu–Sn 1.4 per nm² at 3.39 Å", "structure": {"cell_A": [[4.49, 6.057, 0.0], [-7.508, 6.057, 0.0], [0.0, 0.0, 57.6]], "symbols": "Sn Se Se Sn Sn Se Se Sn Sn Se Se Sn Sn Se Se Sn Sn Se Se Sn Sn Se Se Sn Sn Se Se Sn Sn Se Se Sn Sn Se Se Sn Sn Se Se Sn Sn Se Se Sn Sn Se Se Sn Sn Se Se Sn Sn Se Se Sn Sn Se Se Sn Sn Se Se Sn O O Lu O O Lu O Si O Lu Lu O O O Si O O Si O O O Lu Lu O Si O Lu O O Lu O O O O Lu O O Lu O Si O Lu Lu O O O Si O O Si O O O Lu Lu O Si O Lu O O Lu O O O O Lu O O Lu O Si O Lu Lu O O O Si O O Si O O O Lu Lu O Si O Lu O O Lu O O O O Lu O O Lu O Si O Lu Lu O O O Si O O Si O O O Lu Lu O Si O Lu O O Lu O O", "substrate_atoms": 64, "positions_from_the_learned_potential_A": [[-2.3, 6.63, 6.69], [-5.47, 6.88, 6.63], [-2.4, 9.32, 7.21], [1.93, 3.4, 7.32], [0.67, 6.08, 9.33], [-2.49, 6.29, 9.44], [-5.5, 8.69, 10.02], [-2.38, 9.01, 9.99], [3.65, 5.31, 12.37], [0.65, 5.55, 12.43], [-2.35, 7.93, 13.04], [-5.35, 8.17, 13.1], [0.67, 4.57, 15.28], [-3.84, 10.86, 15.34], [-5.33, 7.19, 15.95], [-2.33, 7.43, 16.01], [-3.82, 9.88, 18.18], [0.69, 4.06, 18.24], [-2.31, 6.45, 18.85], [-5.31, 6.69, 18.91], [0.71, 3.08, 21.09], [-3.8, 9.38, 21.15], [0.71, 5.71, 21.76], [3.71, 5.94, 21.82], [-3.96, 8.45, 23.85], [0.82, 2.61, 23.96], [-3.69, 11.0, 24.67], [0.74, 5.17, 24.82], [0.51, 1.27, 27.3], [-3.76, 7.82, 28.16], [0.63, 4.11, 27.41], [-3.98, 10.41, 28.32], [3.7, 6.63, 6.69], [0.53, 6.88, 6.63], [-0.89, 3.26, 7.21], [-4.07, 3.4, 7.32], [-5.32, 6.08, 9.33], [3.51, 6.29, 9.44], [0.5, 8.69, 10.02], [-0.87, 2.95, 9.99], [-2.35, 5.31, 12.37], [-5.35, 5.55, 12.43], [-0.84, 1.88, 13.04], [0.65, 8.17, 13.1], [-5.33, 4.57, 15.28], [-2.33, 4.81, 15.34], [0.67, 7.19, 15.95], [-0.82, 1.37, 16.01], [-2.31, 3.83, 18.18], [-0.82, 10.12, 18.24], [3.69, 6.45, 18.85], [0.69, 6.69, 18.91], [-0.8, 9.14, 21.09], [-2.29, 3.32, 21.15], [-5.29, 5.71, 21.76], [-2.29, 5.94, 21.82], [-2.48, 2.28, 23.87], [-0.69, 8.68, 23.95], [-2.16, 4.87, 24.74], [-5.41, 5.22, 24.72], [-1.17, 7.81, 27.2], [-2.24, 1.81, 27.5], [-5.15, 4.35, 27.42], [-2.24, 4.55, 27.38], [-4.74, 5.2, 50.97], [1.8, 6.26, 50.73], [-6.03, 6.88, 50.59], [-0.64, 7.67, 50.37], [-2.87, 2.88, 50.21], [-1.48, 9.6, 50.15], [0.77, 2.86, 50.23], [0.96, 7.47, 50.07], [-2.73, 11.56, 49.73], [-3.11, 4.8, 49.55], [2.72, 4.97, 49.37], [-3.48, 8.99, 49.36], [-5.11, 7.01, 48.75], [-1.06, 4.44, 48.78], [0.1, 3.28, 48.83], [1.08, 7.04, 48.43], [-4.94, 4.11, 48.4], [-3.75, 7.78, 48.29], [-2.63, 6.6, 48.26], [1.28, 4.06, 47.98], [-0.31, 1.98, 47.91], [-6.59, 6.2, 47.38], [-0.6, 6.11, 47.41], [3.43, 5.53, 47.32], [-0.33, 9.63, 46.86], [-4.09, 8.3, 46.79], [2.38, 7.55, 46.79], [-1.08, 8.23, 46.6], [-3.24, 3.42, 46.55], [2.36, 4.12, 46.13], [-5.48, 4.8, 46.01], [1.19, 6.05, 45.83], [-1.47, 5.73, 45.47], [0.7, 0.96, 45.31], [-2.69, 7.69, 45.18], [-1.53, 2.33, 44.76], [0.82, 3.56, 44.69], [-2.71, 4.26, 44.6], [-3.56, 9.69, 44.62], [0.05, 2.17, 44.44], [-3.74, 6.25, 44.05], [0.28, 5.64, 43.96], [-5.73, 5.64, 43.9], [-4.52, 3.7, 43.56], [-1.58, 7.62, 43.33], [2.32, 5.08, 43.07], [-3.98, 10.06, 43.09], [0.19, 1.66, 42.89], [-1.47, 4.72, 42.89], [-0.32, 8.44, 42.69], [0.89, 7.36, 42.72], [-2.73, 10.87, 42.45], [-4.28, 8.74, 42.22], [-3.06, 6.8, 41.89], [2.93, 6.79, 41.82], [-5.05, 6.19, 41.73], [-1.33, 4.21, 41.35], [-0.74, 8.8, 41.16], [1.43, 2.12, 41.18], [-2.1, 2.82, 41.09], [0.25, 4.05, 41.02], [-1.61, 10.8, 40.6], [-1.98, 5.41, 40.48], [0.19, 0.64, 40.32], [2.05, 6.38, 39.97], [-3.29, 7.66, 39.81], [0.83, 8.33, 39.69], [1.99, 2.98, 39.27], [-3.17, 10.26, 39.19], [0.81, 4.9, 39.11], [-4.53, 4.28, 39.13], [-3.94, 8.87, 38.94], [-0.22, 6.89, 38.56], [3.8, 6.29, 38.46], [-2.21, 6.28, 38.4], [-1.0, 4.35, 38.06], [-2.54, 2.21, 37.83], [-6.16, 5.73, 37.57], [-4.95, 4.64, 37.6], [-3.8, 8.36, 37.4], [2.05, 5.36, 37.4], [-1.29, 3.02, 37.2], [-0.08, 1.95, 37.22], [-3.69, 5.46, 36.96], [-0.76, 9.38, 36.73], [0.46, 7.44, 36.39], [-5.54, 7.44, 36.33], [-1.53, 6.83, 36.23], [2.19, 4.85, 35.85], [-1.7, 3.39, 35.67], [-2.56, 8.82, 35.69], [1.42, 3.46, 35.6], [-3.74, 10.75, 35.53], [-2.58, 5.39, 35.11], [1.54, 6.06, 34.98], [-3.78, 7.3, 34.76], [-6.42, 7.09, 34.41], [0.1, 8.22, 34.24], [-0.11, 2.97, 34.13], [-2.04, 9.78, 33.75], [-4.12, 4.76, 33.59], [-3.24, 11.67, 33.62], [-1.08, 4.9, 33.53], [-0.49, 9.46, 33.37], [-1.29, 1.54, 33.06], [-4.65, 6.79, 32.85], [1.2, 6.84, 32.86], [2.48, 5.0, 32.59], [0.78, 3.13, 32.1], [-2.55, 6.49, 32.02], [-1.48, 5.26, 31.98], [-0.46, 8.9, 31.82], [-6.67, 6.26, 31.83], [2.18, 3.78, 31.58], [-4.24, 8.63, 31.71], [-0.12, 5.86, 31.36], [-1.89, 3.97, 31.07], [-0.66, 1.95, 31.02], [-2.32, 8.21, 30.7], [1.81, 7.51, 30.73], [-6.24, 5.66, 30.36], [2.09, 4.38, 30.07], [-3.77, 3.44, 30.09], [-2.53, 10.32, 30.09], [-4.65, 5.42, 30.49], [0.82, 6.15, 29.49], [0.61, 0.84, 29.47], [-0.63, 7.81, 29.32]], "relaxed_positions_A": [[-2.3, 6.63, 6.69], [-5.47, 6.88, 6.63], [-2.4, 9.32, 7.21], [1.93, 3.4, 7.32], [0.67, 6.08, 9.33], [-2.49, 6.29, 9.44], [-5.5, 8.69, 10.02], [-2.38, 9.01, 9.99], [3.65, 5.31, 12.37], [0.65, 5.55, 12.43], [-2.35, 7.93, 13.04], [-5.35, 8.17, 13.1], [0.67, 4.57, 15.28], [-3.84, 10.86, 15.34], [-5.33, 7.19, 15.95], [-2.33, 7.43, 16.01], [-3.82, 9.88, 18.18], [0.69, 4.06, 18.24], [-2.31, 6.45, 18.85], [-5.31, 6.69, 18.91], [0.71, 3.08, 21.09], [-3.8, 9.38, 21.15], [0.71, 5.71, 21.76], [3.71, 5.94, 21.82], [-3.97, 8.45, 23.85], [0.79, 2.59, 23.96], [-3.72, 10.99, 24.66], [0.77, 5.16, 24.81], [0.46, 1.23, 27.33], [-3.75, 7.82, 28.18], [0.65, 4.09, 27.44], [-4.01, 10.41, 28.33], [3.7, 6.63, 6.69], [0.53, 6.88, 6.63], [-0.89, 3.26, 7.21], [-4.07, 3.4, 7.32], [-5.32, 6.08, 9.33], [3.51, 6.29, 9.44], [0.5, 8.69, 10.02], [-0.87, 2.95, 9.99], [-2.35, 5.31, 12.37], [-5.35, 5.55, 12.43], [-0.84, 1.88, 13.04], [0.65, 8.17, 13.1], [-5.33, 4.57, 15.28], [-2.33, 4.81, 15.34], [0.67, 7.19, 15.95], [-0.82, 1.37, 16.01], [-2.31, 3.83, 18.18], [-0.82, 10.12, 18.24], [3.69, 6.45, 18.85], [0.69, 6.69, 18.91], [-0.8, 9.14, 21.09], [-2.29, 3.32, 21.15], [-5.29, 5.71, 21.76], [-2.29, 5.94, 21.82], [-2.47, 2.29, 23.86], [-0.72, 8.66, 23.97], [-2.17, 4.88, 24.7], [-5.38, 5.21, 24.71], [-1.17, 7.82, 27.22], [-2.26, 1.86, 27.55], [-5.1, 4.34, 27.45], [-2.21, 4.62, 27.37], [-4.77, 5.18, 50.91], [1.77, 6.25, 50.67], [-6.06, 6.87, 50.53], [-0.66, 7.65, 50.31], [-2.9, 2.86, 50.15], [-1.51, 9.58, 50.09], [0.74, 2.84, 50.17], [0.93, 7.46, 50.01], [-2.76, 11.55, 49.67], [-3.14, 4.78, 49.49], [2.7, 4.96, 49.31], [-3.51, 8.98, 49.3], [-5.14, 6.99, 48.69], [-1.09, 4.42, 48.72], [0.07, 3.27, 48.77], [1.05, 7.02, 48.37], [-4.96, 4.09, 48.34], [-3.78, 7.77, 48.23], [-2.66, 6.59, 48.2], [1.25, 4.05, 47.92], [-0.33, 1.97, 47.85], [-6.62, 6.18, 47.32], [-0.63, 6.09, 47.35], [3.4, 5.52, 47.26], [-0.36, 9.61, 46.8], [-4.12, 8.29, 46.73], [2.35, 7.54, 46.73], [-1.1, 8.21, 46.54], [-3.27, 3.4, 46.49], [2.33, 4.1, 46.07], [-5.5, 4.79, 45.95], [1.16, 6.03, 45.76], [-1.5, 5.72, 45.41], [0.67, 0.95, 45.25], [-2.72, 7.67, 45.12], [-1.56, 2.32, 44.7], [0.79, 3.54, 44.63], [-2.74, 4.24, 44.54], [-3.59, 9.68, 44.56], [0.02, 2.15, 44.37], [-3.77, 6.23, 43.99], [0.25, 5.63, 43.9], [-5.76, 5.62, 43.84], [-4.55, 3.69, 43.5], [-1.6, 7.61, 43.27], [2.29, 5.07, 43.01], [-4.01, 10.04, 43.03], [0.16, 1.64, 42.83], [-1.5, 4.7, 42.83], [-0.35, 8.42, 42.63], [0.86, 7.34, 42.66], [-2.75, 10.85, 42.39], [-4.3, 8.72, 42.16], [-3.09, 6.78, 41.83], [2.91, 6.77, 41.76], [-5.08, 6.17, 41.67], [-1.36, 4.19, 41.29], [-0.76, 8.78, 41.1], [1.4, 2.1, 41.12], [-2.12, 2.8, 41.03], [0.22, 4.03, 40.96], [-1.64, 10.78, 40.54], [-2.01, 5.4, 40.42], [0.16, 0.62, 40.26], [2.02, 6.36, 39.91], [-3.32, 7.65, 39.75], [0.8, 8.32, 39.62], [1.96, 2.96, 39.21], [-3.2, 10.24, 39.13], [0.78, 4.89, 39.05], [-4.56, 4.26, 39.06], [-3.97, 8.85, 38.88], [-0.25, 6.87, 38.5], [3.77, 6.27, 38.4], [-2.23, 6.27, 38.34], [-1.03, 4.33, 38.0], [-2.57, 2.19, 37.77], [-6.19, 5.71, 37.51], [-4.98, 4.63, 37.54], [-3.83, 8.34, 37.34], [2.02, 5.35, 37.34], [-1.32, 3.01, 37.13], [-0.1, 1.93, 37.16], [-3.72, 5.44, 36.9], [-0.78, 9.37, 36.67], [0.43, 7.42, 36.33], [-5.57, 7.42, 36.27], [-1.56, 6.82, 36.17], [2.16, 4.84, 35.79], [-1.73, 3.37, 35.61], [-2.59, 8.8, 35.63], [1.4, 3.44, 35.54], [-3.77, 10.73, 35.47], [-2.6, 5.37, 35.05], [1.51, 6.04, 34.92], [-3.81, 7.29, 34.73], [-6.44, 7.08, 34.39], [0.12, 8.22, 34.22], [-0.14, 2.95, 34.1], [-2.03, 9.78, 33.74], [-4.13, 4.76, 33.57], [-3.25, 11.67, 33.6], [-1.11, 4.86, 33.5], [-0.49, 9.46, 33.35], [-1.29, 1.51, 33.04], [-4.66, 6.78, 32.82], [1.21, 6.82, 32.84], [2.48, 4.99, 32.6], [0.77, 3.11, 32.09], [-2.55, 6.49, 32.0], [-1.49, 5.25, 31.96], [-0.48, 8.89, 31.81], [-6.65, 6.24, 31.86], [2.18, 3.77, 31.58], [-4.24, 8.61, 31.69], [-0.11, 5.85, 31.36], [-1.9, 3.95, 31.05], [-0.67, 1.94, 31.01], [-2.32, 8.21, 30.7], [1.8, 7.5, 30.75], [-6.23, 5.64, 30.37], [2.09, 4.41, 30.08], [-3.79, 3.41, 30.11], [-2.53, 10.3, 30.09], [-4.65, 5.4, 30.52], [0.82, 6.17, 29.51], [0.59, 0.84, 29.51], [-0.63, 7.8, 29.35]], "largest_force_eV_per_A": 0.073}, "notes_on_the_results": {"warnings": ["Lu₂SiO₅'s bare levels, and so the dipole, are those of its partly filled plane, and may be far from a real surface's. So may the line-up, where the crystals hardly bond.", "The joined cell has rearranged, moving an atom of Se in SnSe by 1.2 Å, and another search could end elsewhere."]}, "run_times": ["structure search with the learned potential PET-MAD and D3 (192 atoms): 582 s on 16 vCPUs (AMD EPYC).", "r²SCAN+rVV10 potentials and edges of a bulk crystal in our DFT code (4 atoms): 6 s on 16 vCPUs (AMD EPYC).", "HSE06 band edges of a bulk crystal in our DFT code (4 atoms): 9 s on 16 vCPUs (AMD EPYC).", "r²SCAN+rVV10 potentials and edges of a bulk crystal in our DFT code (32 atoms): 26 s on 16 vCPUs (AMD EPYC).", "HSE06 band edges of a bulk crystal in our DFT code (32 atoms): 62 s on 60 vCPUs (AMD EPYC).", "r²SCAN+rVV10 relaxation of a slab in our DFT code, 3 runs (128 to 192 atoms): 589 to 9,140 s each on 16 vCPUs (Intel Xeon).", "r²SCAN+rVV10 single point of a slab in our DFT code, 2 runs (128 to 192 atoms): 254 to 2,439 s each on 16 vCPUs (Intel Xeon).", "r²SCAN+rVV10 relaxation of a slab in our DFT code (64 atoms): 73 s on 16 vCPUs (AMD EPYC).", "r²SCAN+rVV10 single point of a slab in our DFT code (64 atoms): 83 s on 16 vCPUs (Intel Xeon)."]}